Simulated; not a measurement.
{"property": "segregation of a dopant, solute or vacancy to a planar fault", "host": "RuAl", "host_structure": "B2", "fault": "antiphase boundary on (1 1 0), with a shift of 1/2[1 -1 1]", "guest": "Ni on a site of Ru", "series": ["Guests on sites of Ru at the antiphase boundary on (1 1 0), with a shift of 1/2[1 -1 1] in B2 RuAl"], "definition": "A segregation energy is that of the cell with the guest at a site, less that with it at the reference, 11.6 Å from the fault's middle. A negative one means that the fault binds the guest. As the clean fault relaxed, its two sides moved 0.6 Å sideways from the ideal structure's.", "method": "r²SCAN, with plane waves and PAW, in a fixed periodic cell of 132 sites, in which the faults lie 23 Å apart and the guest 8.4 Å from its images. The learned potential PET-MAD, which knows no charge, relaxed 15 starts, with the guest or its neighbours pushed off each site. r²SCAN relaxed every atom, from each ideal site, keeping each start's symmetry. The plane waves faded out smoothly about a cutoff of 480 eV, with Gaussian smearing of 0.2 eV, and energies are taken to zero width. It was relaxed on 3×3×1 k-points, and its energy is on 9×8×2. The DFT code's search for lower electronic states ran on each final structure, on the coarser mesh, and included magnetic ones. PBEsol and RPBE repeated the main sites as single points on r²SCAN's structures, at 360 and 360 eV. The structures were scaled by 0.998 for PBEsol and 1.013 for RPBE, which brings the pure host to that functional's own volume. There is no spin–orbit coupling, and no vibration or temperature. Neighbours are listed out to 3.15 Å, or to 1.22 times the nearest one's distance if that is more.", "known_errors": "These segregation energies haven't been checked against measurements. Wider or longer cells, or denser k-meshes, moved the energies of ten substitutional solutes in nonmagnetic elemental metals by 0.005 eV (5%) on average, and at most by 0.02. Larger cells weren't tried in compounds. A search with three times the starts and no symmetry changed one of 13 cases drawn at random, none of them an interstitial, by over 0.01 eV. That was Ni in TiN, by 0.06, which can leave its site in several directions. A metal's expansion is an estimate, corrected by the finer mesh's stress and a guessed stiffness, and can differ by 0.05 Å from its relaxed structure's.", "segregation_energy_on_the_site_nearest_the_fault's_middle_eV": {"r2SCAN": 0.498, "PBEsol": 0.437, "RPBE": 0.419}, "agreement": "The methods agree on the sign. They span 0.079, or 18% of their mean size.", "lowest_site_near_the_fault": {"height_ang": -5.28, "segregation_energy_eV": {"r2SCAN": -0.031, "PBEsol": -0.02, "RPBE": -0.017}}, "sites": [{"height_ang": -0.97, "segregation_energy_eV": {"r2SCAN": 0.498, "PBEsol": 0.437, "RPBE": 0.419}, "r2SCAN": {"without_the_guest": {"neighbours_ang": "2 Al at 2.578, 2 Al at 2.598, 2 Ru at 2.627, 2 Al at 2.670, 1 Al at 2.761, 2 Ru at 2.983, 1 Ru at 3.026, 1 Ru at 3.058"}, "neighbours_ang": "2 Al at 2.547, 2 Al at 2.599, 2 Al at 2.622, 1 Ru at 2.640, 1 Ru at 2.651, 1 Al at 2.784, 2 Ru at 2.963, 1 Ru at 2.970, 1 Ru at 2.999", "move_off_the_site_ang": 0.08, "segregation_on_the_coarser_mesh_eV": 0.531}}, {"height_ang": -3.16, "segregation_energy_eV": {"r2SCAN": 0.134, "PBEsol": 0.109, "RPBE": 0.112}, "r2SCAN": {"without_the_guest": {"neighbours_ang": "2 Al at 2.525, 4 Al at 2.583, 2 Al at 2.588, 3 Ru at 2.983, 1 Ru at 2.998, 1 Ru at 3.026, 1 Ru at 3.058"}, "neighbours_ang": "2 Al at 2.532, 2 Al at 2.591, 4 Al at 2.599, 1 Ru at 2.937, 3 Ru at 2.946, 1 Ru at 3.006, 1 Ru at 3.015", "move_off_the_site_ang": 0.02, "segregation_on_the_coarser_mesh_eV": 0.163}}, {"height_ang": -5.28, "segregation_energy_eV": {"r2SCAN": -0.031, "PBEsol": -0.02, "RPBE": -0.017}, "r2SCAN": {"without_the_guest": {"neighbours_ang": "2 Al at 2.574, 4 Al at 2.580, 2 Al at 2.585, 3 Ru at 2.982, 2 Ru at 2.986, 1 Ru at 2.998"}, "neighbours_ang": "2 Al at 2.574, 4 Al at 2.590, 2 Al at 2.596, 1 Ru at 2.935, 3 Ru at 2.947, 2 Ru at 2.952", "move_off_the_site_ang": 0.01, "segregation_on_the_coarser_mesh_eV": -0.03}}, {"height_ang": -9.5, "segregation_energy_eV": {"r2SCAN": -0.009}, "r2SCAN": {"without_the_guest": {"neighbours_ang": "8 Al at 2.584, 5 Ru at 2.982, 1 Ru at 2.985"}, "neighbours_ang": "2 Al at 2.583, 6 Al at 2.587, 6 Ru at 2.949", "move_off_the_site_ang": 0.01, "segregation_on_the_coarser_mesh_eV": -0.01}}, {"height_ang": -11.61, "role": "the reference", "stands_at_eV": 0.0, "r2SCAN": {"without_the_guest": {"neighbours_ang": "8 Al at 2.583, 6 Ru at 2.983"}, "neighbours_ang": "4 Al at 2.582, 4 Al at 2.588, 2 Ru at 2.945, 4 Ru at 2.951", "move_off_the_site_ang": 0.0}}], "relaxation_volume_at_the_reference_from_the_cell's_pressure_r2SCAN_ang3": -2.6, "clean_fault_r2SCAN": {"energy_mJ_per_m2": 610, "expansion_along_the_normal_ang": 0.17, "volume_for_each_site_ang3": 13.37}, "perfect_crystal_r2SCAN": {"space_group": "Pm-3m (221)", "unstrained_cell_to_which_the_indices_refer": {"a_ang": 2.983, "b_ang": 2.983, "c_ang": 2.983, "alpha": 90.0, "beta": 90.0, "gamma": 90.0}, "bulk_modulus_at_fixed_shape_and_sites_GPa": 220}, "structures_r2SCAN": {"about": "The atoms are those nearest the guest, in Å from it, with z along the fault's normal.", "cell_ang": [[0.0, 8.438, 0.0], [-8.95, 0.0, 0.0], [-1.492, 0.559, 23.374]], "at_a_height_of_-0.97_ang": ["Ni 0.000 0.000 0.000", "Al 1.491 -2.062 -0.076", "Al -1.497 -2.062 -0.075", "Al 1.457 2.150 -0.080", "Al -1.463 2.148 -0.079", "Al 1.484 0.015 -2.159", "Al -1.492 0.015 -2.158", "Ru 1.474 0.552 2.120", "Ru -1.492 0.553 2.120", "Al -0.010 -1.536 2.322", "Ru -0.005 -2.087 -2.101", "Ru 2.962 0.044 0.066", "Ru -2.969 0.043 0.065", "Ru -0.004 2.120 -2.121", "Al -0.011 2.656 2.317", "Al 2.971 -1.567 2.327", "Al -2.990 -1.565 2.326", "Ru -0.003 -4.183 0.069", "Ru 2.977 -2.089 -2.113", "Ru -2.986 -2.089 -2.114", "Ru 2.973 2.114 -2.111", "Ru -2.982 2.114 -2.112", "Ru -0.003 0.023 -4.239", "Al -0.010 0.578 4.373", "Ru 1.475 -3.645 2.165", "Ru -1.498 -3.644 2.166", "Al 2.967 2.657 2.313", "Al -2.986 2.656 2.313"], "at_the_reference": ["Ni 0.000 0.000 0.000", "Al -1.490 -0.002 2.107", "Al 1.490 0.002 -2.107", "Al -1.494 0.002 -2.107", "Al 1.494 -0.002 2.107", "Al -1.492 2.115 0.000", "Al -1.492 -2.115 0.000", "Al 1.492 2.115 0.000", "Al 1.492 -2.115 0.000", "Ru -0.002 -2.083 -2.082", "Ru 0.002 2.083 2.082", "Ru 2.950 0.000 0.000", "Ru -2.950 0.000 0.000", "Ru -0.003 2.091 -2.083", "Ru 0.003 -2.091 2.083", "Ru -0.003 0.002 -4.205", "Ru 0.003 -0.002 4.205", "Ru -2.976 2.104 2.104", "Ru 2.976 -2.104 -2.104", "Ru 2.981 2.104 2.103", "Ru -2.981 -2.104 -2.103", "Ru -2.976 -2.112 2.104", "Ru 2.976 2.112 -2.104", "Ru -2.981 2.111 -2.103", "Ru 2.981 -2.111 2.103", "Ru 0.000 -4.219 0.000"]}, "run_times": ["r²SCAN relaxation of the perfect crystal, in the DFT code (2 atoms): 15 s on 8 vCPUs (AMD EPYC).", "a search of a boundary's structures on the learned potential PET-MAD (22 atoms): 35 s on 16 vCPUs (Intel Xeon).", "r²SCAN relaxation of a fault, with single points of it and of the perfect crystal, in the DFT code (22 atoms): 581 s on 16 vCPUs (AMD EPYC).", "a search of a guest's sites and forms on the learned potential PET-MAD (132 atoms): 36 s on 16 vCPUs (Intel Xeon).", "r²SCAN runs of the wide cell without a guest, in the DFT code, 2 runs (132 atoms): 311 to 456 s each on 16 vCPUs (AMD EPYC).", "r²SCAN relaxation and single point of a guest at one site, in the DFT code, 2 runs (132 atoms): 1,277 to 1,428 s each on 16 vCPUs (AMD EPYC).", "r²SCAN relaxation and single point of a guest at one site, in the DFT code, 3 runs (132 atoms): 733 to 839 s each on 32 vCPUs (AMD EPYC).", "PBEsol search for the perfect crystal's volume, in the DFT code (2 atoms): 6 s on 8 vCPUs (AMD EPYC).", "PBEsol single points on r²SCAN's structures, in the DFT code, 4 runs (132 atoms): 389 to 723 s each on 16 vCPUs (AMD EPYC, Intel Xeon).", "RPBE search for the perfect crystal's volume, in the DFT code (2 atoms): 9 s on 8 vCPUs (AMD EPYC).", "RPBE single points on r²SCAN's structures, in the DFT code, 4 runs (132 atoms): 466 to 747 s each on 16 vCPUs (AMD EPYC, Intel Xeon)."]}